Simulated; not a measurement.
{"property": "nucleation of a metal on a surface: a small cluster, flat against heaped", "metal": "Cu", "atoms": 6, "substrate": "α-cristobalite SiO₂(101) with 4.9 Cl per nm²", "series": ["Cu clusters on α-cristobalite SiO₂(101) with 4.9 Cl per nm², by the number of atoms", "Clusters of 6 atoms on α-cristobalite SiO₂(101) with 4.9 Cl per nm², by the metal", "Clusters of 6 Cu atoms, by the substrate"], "slab": "The slab was cut from the bulk crystal, with two sheets of tetrahedra. Its lowest layers are held at the bulk's places, and their cut bonds are capped with H. Its top was annealed with the learned potential PET-MAD-S 1.6, and r²SCAN+rVV10 then chose among several forms. Its cell has 104 atoms.", "method": "Plane-wave PAW DFT, with a dipole correction, a 2×2 k-mesh and 0.03 eV of Gaussian smearing, from which the energies are extrapolated to none. r²SCAN+rVV10 (cutoff 570 eV) chose the structures. PBEsol (510 eV) and rev-vdW-DF2 (510 eV) relaxed those again wherever they give a value, with no wider search. All are on r²SCAN+rVV10's lattice. HSE06+D3(BJ) (510 eV) gives single points on r²SCAN+rVV10's structures. In the DFT code each final energy had a search for lower electronic states with collinear spins, which doesn't try every magnetic order. There is no spin–orbit, zero-point or thermal term, and no vibrations were calculated. The free atom is in each method's lowest state, which needn't be the real atom's.", "search": "The learned potentials PET-MAD-S v1.6.0 and PET-OMat-S v1.0.0 (with D3) and a third one relaxed 506 random, grown and altered starts, and any that split or came within 4.3 Å of its periodic image was dropped. r²SCAN+rVV10 at 450 eV on a 1×1 k-mesh shifted off Γ began to relax 20 of their low structures, and went on with 8, of which 3 had the full settings. A potential also chose some of the relaxations' steps, but every structure here ends on DFT's own forces (at most 0.06 eV/Å, or 0.08 in the other relaxed methods).", "definitions": "A cluster is heaped if an atom sits on top of others, or stands over 1.2 Å above one and clearly further from the slab, so an upright one counts. Any other is called flat, and can be tilted, puckered or even three-dimensional. Either may be a saddle. One under which a bond of the slab has parted counts apart, as reacted. Reactions, alloying and defects weren't searched for. But for their difference, the energies are of the lower of flat and heaped, and a positive binding is a gain.", "known_errors": "This method missed our own marks against measurements. In r²SCAN+rVV10, dimers' binding on metals had a median error of 47% (0.09 eV; always guessing the measured median gives 34%), too strong in 6 of 14, with the right sign in 10 of 11 changes over 0.1 eV. Lone atoms' binding, nearly all on metals, had a median error of 26% (0.53 eV; always guessing the measured median gives 15%), too strong in 21 of 26, with the right sign in 48 of 62 changes over 0.1 eV. Whether the flat cluster of six is the lower gave the observed wetting in 50 of 59 pairs, and wrongly said 'wets' in 9 and 'does not wet' in 0, while guessing that metals alone are wetted gets 50. No nitride, silica or passivated face was among these. A search of twice the effort from another seed, on 25 random pairs of this sort, ended over 0.1 eV lower for 8 of 129 structures and as much higher for 1 (by at most 1.2 eV, or 11% of that one's binding against free atoms). It found 6 forms that the first hadn't, and missed 3. With a denser mesh (and a metal one layer thicker) or a wider sheet, the binding per atom of 12 clusters of four against free atoms moved by at most 0.09 eV (2%). Heaped less flat moved by at most 0.11 eV (10% of its mean size), but for one case whose new search missed the lowest heap, by 2.0 eV.", "doubts": ["Some of these results are doubtful; see the notes after them."], "note": "Its flat form's atoms differ in height by 1.1 Å, so that form isn't a level layer.", "energies_eV": {"heaped less flat, for the whole cluster (positive if flat is lower)": {"r²SCAN+rVV10": -0.72, "PBEsol": -0.72, "rev-vdW-DF2": -0.3, "HSE06+D3(BJ)": -0.39}, "binding per atom, against lone adatoms": {"r²SCAN+rVV10": 2.0, "PBEsol": 2.15, "rev-vdW-DF2": 1.8, "HSE06+D3(BJ)": 1.57}, "binding of the last atom, against a lone adatom": {"r²SCAN+rVV10": 2.75, "PBEsol": 2.93, "rev-vdW-DF2": 2.5}, "energy per atom over the bulk metal": {"r²SCAN+rVV10": 1.84, "PBEsol": 1.76, "rev-vdW-DF2": 1.62}, "binding per atom, against free atoms": {"r²SCAN+rVV10": 2.3, "PBEsol": 2.31, "rev-vdW-DF2": 1.98, "HSE06+D3(BJ)": 1.85}, "binding against two clusters, of 4 and 2 atoms": {"r²SCAN+rVV10": 2.27, "PBEsol": 2.25, "rev-vdW-DF2": 1.9, "HSE06+D3(BJ)": 1.87}, "binding against two clusters, of 3 and 3 atoms": {"r²SCAN+rVV10": 3.27, "rev-vdW-DF2": 2.94}}, "agreement_on_the_sign": {"heaped less flat, for the whole cluster (positive if flat is lower)": "all 4 methods agree", "binding per atom, against lone adatoms": "all 4 methods agree"}, "structures_in_r²SCAN+rVV10": {"surface_cell_ang": [[12.86, 0.0], [-2.05, 12.69]], "flat": {"shape": "three-dimensional", "raised_atoms": 0, "distances_between_neighbours_ang": [2.29, 2.29, 2.3, 2.3, 2.32, 2.32, 2.33, 2.35, 2.41], "each_atom's_nearest_in_the_slab_ang": ["Cl 3.83", "Cl 3.71", "Cl 3.23", "Cl 3.79", "Cl 2.30", "Cl 2.30"], "heights_over_the_clean_slab's_highest_atom_but_H_ang": [2.09, 1.7, 2.18, 1.78, 1.1, 1.2], "largest_move_of_a_slab_atom_but_H_ang": 0.32, "bader_charge_e": 0.05, "atoms'_Hirshfeld_moments_muB": [0.0, 0.0, 0.0, 0.0, 0.0, 0.0], "moment_of_the_cell_muB": 0.0, "highest_filled_and_lowest_empty_level_on_the_mesh_from_the_vacuum_eV": [-4.56, -2.7], "binding_within_the_cluster_lifted_off_and_frozen_eV": 11.99, "binding_of_that_frozen_cluster_to_the_slab_eV": 1.08, "distance_to_its_periodic_image_ang": 8.6, "atoms_from_its_middle_ang": ["Cu -0.15 0.33 0.42", "Cu 0.74 -1.87 0.02", "Cu 1.37 2.05 0.51", "Cu -2.39 0.75 0.10", "Cu 1.90 0.06 -0.57", "Cu -1.48 -1.30 -0.48"], "nearest_slab_atoms_ang": ["Cl -2.28 -3.01 -1.79", "Cl 3.59 -0.04 -2.13", "O -0.60 -1.21 -3.53", "Cl 3.23 3.53 -1.68", "Si -1.91 -2.13 -3.60"]}, "heaped": {"shape": "three-dimensional", "raised_atoms": 2, "distances_between_neighbours_ang": [2.25, 2.31, 2.36, 2.38, 2.38, 2.38, 2.4, 2.41, 2.42, 2.44, 2.45, 2.46], "each_atom's_nearest_in_the_slab_ang": ["Cl 2.30", "Cl 4.32", "Cl 4.26", "Cl 2.55, O 2.82", "Cl 2.35", "Cl 2.57"], "heights_over_the_clean_slab's_highest_atom_but_H_ang": [0.6, 2.6, 2.55, 0.36, 0.93, 0.49], "largest_move_of_a_slab_atom_but_H_ang": 0.26, "bader_charge_e": 0.07, "atoms'_Hirshfeld_moments_muB": [0.0, 0.0, 0.0, 0.0, 0.0, 0.0], "moment_of_the_cell_muB": 0.0, "highest_filled_and_lowest_empty_level_on_the_mesh_from_the_vacuum_eV": [-4.08, -2.86], "binding_within_the_cluster_lifted_off_and_frozen_eV": 12.27, "binding_of_that_frozen_cluster_to_the_slab_eV": 1.51, "distance_to_its_periodic_image_ang": 8.8, "atoms_from_its_middle_ang": ["Cu 0.21 1.02 -0.66", "Cu 1.12 -0.06 1.35", "Cu -1.13 0.44 1.30", "Cu -2.03 0.27 -0.90", "Cu -0.22 -1.16 -0.33", "Cu 2.06 -0.51 -0.76"], "nearest_slab_atoms_ang": ["Cl 0.87 2.92 -1.76", "Cl -0.83 -3.25 -1.20", "Cl -4.55 0.07 -1.22", "Cl 4.45 -0.51 -1.70", "O -3.05 1.63 -3.15", "O 0.73 -1.73 -3.24", "Si -0.65 -2.53 -3.12", "Si 0.87 2.07 -3.64", "O 1.76 0.74 -3.74", "Si -4.36 0.70 -3.14", "O -1.94 -1.69 -3.58"]}}, "states_in_HSE06+D3(BJ)": {"flat": {"moment_of_the_cell_muB": 0.0, "highest_filled_and_lowest_empty_level_on_the_mesh_from_the_vacuum_eV": [-4.7, -2.31]}, "heaped": {"moment_of_the_cell_muB": 0.0, "highest_filled_and_lowest_empty_level_on_the_mesh_from_the_vacuum_eV": [-4.11, -2.48]}, "clean slab": {"band_edges_from_the_vacuum_on_a_2x2_mesh_through_Gamma_eV": [-9.26, -1.52]}, "D3's_part_of_heaped_less_flat_which_can_jump_with_coordination_eV": -0.23}, "lone_adatom": {"binding_against_the_free_atom_eV": {"r²SCAN+rVV10": 0.3, "PBEsol": 0.16, "rev-vdW-DF2": 0.19, "HSE06+D3(BJ)": 0.28}, "in_r²SCAN+rVV10": {"each_atom's_nearest_in_the_slab_ang": ["O 3.03, O 3.14, Cl 3.32, Cl 3.34, O 3.35, Cl 3.40"], "heights_over_the_clean_slab's_highest_atom_but_H_ang": [0.16], "largest_move_of_a_slab_atom_but_H_ang": 0.03, "bader_charge_e": 0.07, "atoms'_Hirshfeld_moments_muB": [0.8], "moment_of_the_cell_muB": 1.0, "highest_filled_and_lowest_empty_level_on_the_mesh_from_the_vacuum_eV": [-4.65, -3.28]}}, "free_atom's_unpaired_electrons": {"r²SCAN+rVV10": 1.0, "PBEsol": 1.0, "rev-vdW-DF2": 1.0, "HSE06+D3(BJ)": 1.0}, "bulk_metal_cohesive_energy_eV": {"r²SCAN+rVV10": 4.14, "PBEsol": 4.08, "rev-vdW-DF2": 3.6}, "clean_slab_in_r²SCAN+rVV10": {"band_edges_from_the_vacuum_on_a_2x2_mesh_through_Gamma_eV": [-8.56, -1.8]}, "other_runs": "Those of the lone adatom, the clean slab and the other references are in this pair's record of two atoms, and each smaller cluster's in its own.", "notes_on_the_results": {"doubts": ["With 4 Cu a reacted structure lies lower in r²SCAN+rVV10, so the intact ones that the energies use are only metastable.", "The program questioned the state or energy of the flat cluster of 5 in PBEsol (unconfirmed_state) and the flat cluster of 5 in rev-vdW-DF2 (unconfirmed_state)."]}, "run_times": ["relaxations with a learned potential, and not DFT, 5 runs (110 atoms): 1 to 17 s each on one shared H100.", "search for a cluster's structures on the learned potential PET-MAD-S v1.6.0 (110 atoms): 570 s on 8 vCPUs (Intel Xeon).", "search for a cluster's structures on the learned potential PET-OMat-S v1.0.0 (110 atoms): 371 s on 8 vCPUs (Intel Xeon).", "r²SCAN+rVV10 points of a first look at a cluster, in the DFT code, 9 runs (110 atoms): 121 to 382 s each on 8 vCPUs (AMD EPYC, AMD EPYC 9755, Intel Xeon).", "r²SCAN+rVV10 points of a first look at a cluster (first steps chosen on PET-MAD-S v1.6.0, corrected to them), in the DFT code, 6 runs (110 atoms): 143 to 729 s each on 8 vCPUs (AMD EPYC, AMD EPYC 9755, Intel Xeon).", "r²SCAN+rVV10 points of a first look at a cluster (first steps chosen on PET-OMat-S v1.0.0, corrected to them), in the DFT code, 5 runs (110 atoms): 168 to 337 s each on 8 vCPUs (AMD EPYC 9755, Intel Xeon).", "r²SCAN+rVV10 points that relax a cluster, in the DFT code, 5 runs (110 atoms): 82 to 426 s each on 8 vCPUs (AMD EPYC, Intel Xeon).", "r²SCAN+rVV10 points that relax a cluster (first steps chosen on PET-MAD-S v1.6.0, corrected to them), in the DFT code, 2 runs (110 atoms): 90 to 160 s each on 8 vCPUs (AMD EPYC, AMD EPYC 9755).", "r²SCAN+rVV10 points that relax a cluster (first steps chosen on PET-OMat-S v1.0.0, corrected to them), in the DFT code (110 atoms): 451 s on 8 vCPUs (Intel Xeon).", "r²SCAN+rVV10 points that relax a cluster, with the search for lower states, in the DFT code, 2 runs (110 atoms): 402 to 574 s each on 16 vCPUs (AMD EPYC, Intel Xeon 6975P-C).", "r²SCAN+rVV10 points that relax a cluster, with the search for lower states (first steps chosen on PET-MAD-S v1.6.0, corrected to them), in the DFT code (110 atoms): 665 s on 16 vCPUs (Intel Xeon 6975P-C).", "PBEsol points that relax a cluster, with the search for lower states, in the DFT code (110 atoms): 113 s on 16 vCPUs (AMD EPYC).", "rev-vdW-DF2 points that relax a cluster, with the search for lower states, in the DFT code (110 atoms): 355 s on 16 vCPUs (AMD EPYC 9755).", "HSE06+D3(BJ) single point of a cluster on its slab, with the search for lower states, in the DFT code, 2 runs (110 atoms): 1,125 to 3,166 s each on 32 vCPUs (AMD EPYC 9755, Intel Xeon).", "r²SCAN+rVV10 single points of a cluster lifted off its slab, with the search for lower states, in the DFT code, 2 runs (6 atoms): 111 to 640 s each on 8 vCPUs (Intel Xeon).", "PBEsol points that relax a cluster, with the search for lower states (first steps chosen on PET-MAD-S v1.6.0, corrected to them), in the DFT code (110 atoms): 165 s on 16 vCPUs (Intel Xeon).", "rev-vdW-DF2 points that relax a cluster, with the search for lower states (first steps chosen on PET-MAD-S v1.6.0, corrected to them), in the DFT code (110 atoms): 290 s on 16 vCPUs (AMD EPYC 9755)."]}